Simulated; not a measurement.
{"material": "Pm-3m TbHg(100) on P4/nmm CaHCl(001)", "family": "metals on semiconductors and insulators", "design": {"substrate": "CaHCl", "film": "TbHg", "fit": 1}, "method": "One abrupt interface between two stoichiometric slabs in vacuum, at 0 K, with the film strained to the substrate. Indices are on the axes of each space group's standard setting. Each crystal was relaxed beforehand in r²SCAN+rVV10 in VASP. The learned potential PET-MAD ranked its faces and endings, and with D3 chose the arrangement, and but for magnetic metals and some other magnets set the film's thinning and inner displacements and each slab's far face, which DFT holds as they are. r²SCAN+rVV10 in our DFT code (PAW, 480 eV, dipole correction) relaxed up to 6 Å on each side of the interface, and the same atoms of each slab alone, for up to three pairs of endings. The values are those of the pair with the highest work of separation less the cost of its two cuts, which is the potential's less what the bare slabs gain in DFT. Band edges are those of the unstrained bulk crystals in HSE06, plus any spin–orbit shift from r²SCAN in VASP, lined up by the atoms' potentials in each slab's middle, and followed to the interface along any field there.", "check_against_measurements": {"summary": "The barriers were compared with published measurements on 249 pairs, whatever face was measured and with a pair's two barriers related by its measured gap, and were 0.45 eV off for electrons and 0.53 for holes (root mean square), with the largest misses on wide gaps. Their differences between two substrates under one metal beat predicting none, though for electrons only narrowly without the gaps of over 5 eV, but those between two metals on one substrate didn't: they were 0.44 eV off against 0.38, though 70% of those measured at 0.2 eV or more had the right sign. The works were compared with those of 62 pairs, mostly from liquid drops on ceramics or glass and then raised by 28% (the median by which the solid metals' calculated surface energies exceed their liquids' measured surface tensions), and were 0.76 J/m² too high on average, most of all on nitrides, SiC and diamond, and their differences were worse than predicting none (1.04 against 0.54 J/m²). The dipole is unchecked. Where two metals' barriers were calculated to differ by 0.65 eV or more, the measured difference was typically a third of that, so a ranking of metals is the calculation's, and may not hold in real contacts. The 25 electron barriers that were calculated at 0.6 eV or less, with 1.5 eV or more for holes, were 0.5 eV too low on average. About a fifth of the library was added after this comparison: most of its magnets, ordered alloys and semimetals, every crystal of over 24 atoms, and those with Pr, Nd or a noble gas. Eleven electron barriers with those metals, seven of them Cr's, were then 0.77 eV off, or 0.43 without Cr on BN, which was 2.2 eV too low. Three more were stopped unfinished.", "properties": {"electron barrier": {"bar": "missed, with an error in a change of substrate of 0.63 eV, against a bar of 0.40 and 1.31 for predicting no change", "least_change_taken_as_resolved": "0.65 eV"}, "hole barrier": {"bar": "missed, with an error in a change of substrate of 0.80 eV, against a bar of 0.40 and 1.71 for predicting no change", "least_change_taken_as_resolved": "0.8 eV"}}, "failed": {"a barrier's change between two metals on one substrate": "an error of 0.44 eV, against a bar of 0.40 and 0.38 for predicting no change", "work of separation": "an error in a change of 1.04 J/m², against a bar of 0.45 and 0.54 for predicting no change"}}, "known_limit": "Against measurements of liquid metals on crystals with a gap, this method's works of separation did worse than predicting no change. They are those of ideal, clean faces, and can be many times the measured ones, above all on diamond, SiC and nitrides. Where our DFT code holds a lanthanide's 4f shell in the core, it uses pslibrary's PAW files with an added f projector. That projector was set by agreement with VASP, so a repeat in VASP isn't wholly independent.", "warnings": ["The 4f electrons of Tb are held in the core, as for a trivalent atom, by pslibrary's PAW files with an added f projector that was set by agreement with VASP.", "Nothing tests how far the two crystals would react in time, or whether this interface could be grown. Other faces, endings or oxygen contents can give very different values."], "substrate": {"formula": "CaHCl", "space_group": "P4/nmm", "lattice_lengths_A": [3.808, 3.808, 6.808], "face": "(001)", "cells_in_the_ending": 1, "outer_planes_before_relaxing": "Cl, Ca at 1.1 Å, H₂ at 2.4 Å", "on_the_relaxed_bare_face": "each element's outermost atom lies at a depth of 0.0 Å for Cl, 1.1 Å for Ca and 2.5 Å for H", "hse06_gap_eV": 4.92, "r2scan_rvv10_gap_without_spin_orbit_coupling_eV": 4.17, "spin_orbit_coupling_included": false, "bare_ionisation_energy_eV": 7.12, "bare_electron_affinity_eV": 2.19}, "film": {"formula": "TbHg", "space_group": "Pm-3m", "lattice_lengths_A": [3.695, 3.695, 3.695], "face": "(100)", "cells_in_the_ending": 1, "outer_planes_before_relaxing": "Tb, Hg at 1.8 Å", "on_the_relaxed_bare_face": "each element's outermost atom lies at a depth of 0.0 Å for Tb and 1.4 Å for Hg", "note": "The lattice lengths are the unstrained crystal's, and the bare levels the strained film's.", "bare_work_function_eV": 3.28}, "fit": "1 cell of TbHg(100) on 1 of CaHCl(001), with [001] along [100], in 14.5 Å² and 26 atoms; the film is strained by +3.1% and +3.1% in the plane and −3.6% along its normal", "values": {"electron_barrier_eV": 0.43, "hole_barrier_eV": 4.49, "work_of_separation_J_per_m2": 0.78, "shortest_distance_across_A": 2.74, "interface_dipole_eV": 0.65}, "standard_errors": {}, "definitions": {"electron_barrier_eV": "The substrate's conduction edge less the Fermi level.", "hole_barrier_eV": "The Fermi level less the substrate's valence edge.", "work_of_separation_J_per_m2": "The energy to part the interface into two relaxed slabs, with the film still strained.", "shortest_distance_across_A": "The shortest distance between an atom of the substrate and one of the film.", "interface_dipole_eV": "How far joining raises the film's levels against the substrate's, from where a common vacuum level puts them."}, "search": ["the learned potential PET-MAD, with D3's dispersion, relaxed 32 placings of 2 pairs of endings, and has a work of separation of 0.65 J/m² for this one", "CaHCl ends, before relaxing and in one cell of its face, in Cl, Ca at 1.1 Å, H₂ at 2.4 Å", "TbHg ends, before relaxing and in one cell of its face, in Tb, Hg at 1.8 Å", "the potential has no spin, and was given Y in place of Tb"], "other_endings": ["in the same DFT with TbHg ending in Hg, Tb at 1.8 Å, which ranks 0.50 J/m² behind: electron barrier 2.06 eV, hole barrier 2.86 eV, dipole +0.14 eV and work of separation 0.27 J/m², with a bare work function of 4.40 eV for TbHg and Hg–Cl nearest across (its joined cell's furthest atom, of Tb, moved 0.16 Å)"], "bonding": "shortest distance across 2.74 Å (Tb–Cl, the film's atom first); contacts within 1.17 times their covalent radii and 0.7 Å of both atoms' shortest: Tb–Cl 6.9 per nm² at 2.74 Å", "structure": {"cell_A": [[3.808, 0.0, 0.0], [0.0, 3.808, 0.0], [0.0, 0.0, 48.0]], "symbols": "Cl Ca H H Ca Cl Cl Ca H H Ca Cl Cl Ca H H Ca Cl Hg Tb Hg Tb Hg Tb Hg Tb", "substrate_atoms": 18, "positions_from_the_learned_potential_A": [[1.91, 0.01, 7.32], [0.0, 1.91, 8.47], [3.81, 0.0, 9.78], [1.9, 1.91, 9.78], [1.9, 0.0, 11.09], [0.0, 1.9, 12.15], [1.9, 0.0, 14.19], [0.0, 1.9, 15.25], [0.0, 0.0, 16.57], [1.9, 1.9, 16.57], [1.9, 0.0, 17.9], [0.0, 1.9, 18.96], [1.9, 0.0, 21.0], [3.81, 1.9, 21.96], [3.81, 3.8, 23.36], [1.9, 1.9, 23.36], [1.9, 3.81, 24.59], [0.0, 1.89, 25.77], [1.92, 3.79, 40.68], [0.02, 1.89, 39.13], [1.93, 0.0, 37.29], [0.03, 1.9, 35.55], [1.93, 3.8, 33.77], [0.02, 1.89, 32.02], [1.93, 3.8, 29.98], [0.03, 1.9, 28.54]], "relaxed_positions_A": [[1.91, 0.01, 7.32], [0.0, 1.91, 8.47], [3.81, 0.0, 9.78], [1.9, 1.91, 9.78], [1.9, 0.0, 11.09], [0.0, 1.9, 12.15], [1.9, 0.0, 14.19], [0.0, 1.9, 15.25], [0.0, 0.0, 16.57], [1.9, 1.9, 16.57], [1.9, 0.0, 17.9], [0.0, 1.9, 18.96], [1.9, 0.0, 21.0], [3.81, 1.9, 22.05], [3.81, 3.81, 23.38], [1.91, 1.9, 23.38], [1.91, 3.81, 24.7], [0.0, 1.9, 25.73], [1.91, 3.79, 40.68], [0.01, 1.89, 39.13], [1.91, 0.0, 37.29], [0.01, 1.9, 35.54], [1.91, 3.8, 33.76], [0.01, 1.9, 31.97], [1.91, 3.81, 30.01], [0.01, 1.9, 28.46]], "largest_force_eV_per_A": 0.016}, "run_times": ["structure search with the learned potential PET-MAD and D3 (26 atoms): 81 s on 16 vCPUs (AMD EPYC).", "r²SCAN+rVV10 potentials and edges of a bulk crystal in our DFT code (6 atoms): 4 s on 16 vCPUs (AMD EPYC).", "HSE06 band edges of a bulk crystal in our DFT code (6 atoms): 6 s on 16 vCPUs (AMD EPYC).", "r²SCAN+rVV10 relaxation of a slab in our DFT code, 3 runs (18 to 26 atoms): 18 to 84 s each on 16 vCPUs (AMD EPYC).", "r²SCAN+rVV10 single point of a slab in our DFT code, 3 runs (18 to 26 atoms): 15 to 66 s each on 16 vCPUs (AMD EPYC, Intel Xeon).", "r²SCAN+rVV10 relaxation of a slab in our DFT code, 2 runs (8 atoms): 57 to 65 s each on 16 vCPUs (AMD EPYC).", "r²SCAN+rVV10 single point of a slab in our DFT code, 2 runs (8 atoms): 30 to 40 s each on 16 vCPUs (AMD EPYC, Intel Xeon)."]}